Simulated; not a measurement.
{"formula": "Al7S10", "space_group": "R32", "property": "Bader charges", "method": {"name": "r²SCAN, with Bader's analysis of the density", "program": "our DFT code", "known_error": "In our tests on over 100 crystals, our DFT code's and VASP's mean charges of an element differed by 0.01 e in the median, and by about 0.3 e at most, in perchlorates, where our DFT code's match a calculation with all the electrons."}, "notes": ["Sites are numbered by element in the order of the structure's list, and are given only where an element's atoms differ by 0.05 e or more.", "A Bader charge is not an oxidation state: in a salt it's usually smaller, and in an alloy it also counts how the atoms share the space.", "Our own script averages the atoms' charges, and gives any maximum of the density on a bond between two like atoms of a non-metal or metalloid to those atoms.", "The remaining notes are on the crystal's structure and ground state.", "The gap in r²SCAN is typically 20 to 30% too narrow, by our tests."], "values": {"mean_charges_e": {"Al": 2.3, "S": -1.57}, "charges_of_unlike_sites_e": {"Al1": 2.03, "Al2": 2.34, "Al3": 2.34, "S1": -1.57, "S2": -1.51, "S3": -1.51, "S4": -1.59, "S5": -1.59}, "mean_basin_volumes_Å3": {"Al": 5.6, "S": 34.0}, "electrons_outside_the_atoms_per_formula_unit": 0.41}, "structure": {"cell": {"a": 12.859, "c": 16.184}, "sites": [["Al", "6c", 0, 0, 0.0795], ["Al", "18f", 0.0087, 0.5931, 0.7491], ["Al", "18f", 0.0771, 0.8832, 0.273], ["S", "6c", 0, 0, 0.3213], ["S", "9d", 0.4255, 0, 0], ["S", "9e", 0.8112, 0, 0.5], ["S", "18f", 0.0325, 0.5694, 0.387], ["S", "18f", 0.0694, 0.1884, 0.135]], "relaxed_in": "r²SCAN", "starting_structure": "a guess, made by putting other elements into another crystal's structure, and relaxing or resizing it with learned potentials"}, "ground_state": {"method": "r²SCAN", "program": "our DFT code", "energy_above_hull_meV_per_atom": 10, "magnetic_order": "none"}, "notes_on_the_results": {"notes": ["The density has maxima away from the nuclei, whose 0.41 electrons per formula unit belong to no atom."]}, "run_times": {"this_property": ["Our DFT code, r²SCAN single point with Bader charges (34 atoms, 54 k-points): 15 s on 16 vCPUs (AMD EPYC)."]}}